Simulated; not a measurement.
{"film": "amorphous Ga₂O₃", "defect": "an added N₂ molecule", "series": "N₂ molecules in amorphous Ga₂O₃, from site to site", "method": "Plane-wave PAW DFT in our DFT code, at the one k-point (¼, ¼, ¼) and at the film's own fixed lattice. r²SCAN found the structures, with the middle of a smooth cutoff at 330 eV in the searches and then at 540 eV. HSE06, DD-PBE0 and HISS are single points at those structures, at 510 eV. DD-PBE0 has 1/ε∞ = 0.307 of exact exchange, by the film's calculated ε∞, and HISS is a double range-separated hybrid. An even number of electrons was relaxed without spin, and then tested for a lower magnetic state in r²SCAN, but not in the hybrids. \"HSE06, relaxed\" is no single point, but has each structure converged again in HSE06. At each charge DFT relaxed starting structures about the site. Where a first round of those gave a form of the wanted sort, with an even number of electrons, a learned potential proposed more. The lowest form of that sort was taken, which needn't be the lowest in the cell. Where hops were searched, it then settled, step by step, into any lower minimum that it reaches with its charge kept, either over less than 0.2 eV or, if that minimum is no hop away, by a way no higher than its lowest hop. The film wasn't annealed about it. Only whole, neutral N₂ was searched. The first starts lay within about 3.5 Å of the chosen O, and were followed wherever they relaxed to. No dispersion correction was added, which would lower a molecule's energy in the film. Its turning and rattling are treated as harmonic vibrations, which is crude in a wide void. A hop moves the defect by over 1.5 Å, or changes which anions are bonded to each other. It keeps its charge all the way, and in r²SCAN has a barrier back of at least 0.15 eV. Ways on which the charge leaves for a band weren't aimed at, and don't count. A hop may only cross the void that it's in, and leaving that can take several times as much, so the lowest doesn't show how mobile it is. It starts beside its cell's widest void, so the barriers to leaving that are probably higher than those between narrower places. A hop's barrier is r²SCAN's highest saddle over the start, with no zero-point energy or correction for images. Where it has several, those within 0.1 eV of that one were tested too, and some lower ones, as where its prefactor is large. Its rate adds the waiting time over any of them that lengthens the wait by a quarter or more in some method. An untested one may still be the slowest. A rate is along that one way, and counts no time in any minimum but the start. A hop's end may fall further. A single hop may be undone, so these aren't the activation energies of diffusion. Climbing-image nudged elastic bands (NEBs) ran towards the likeliest neighbouring minima. A saddle was sought at each hump, and any that converged was relaxed down both sides, until saddles, or NEBs with no hump, joined the two ends, or a few rounds had run. The lowest hops found are given, with each sort of end in turn. Rates are from harmonic transition-state theory with quantum modes and no thermal expansion, times Skodje and Truhlar's tunnelling factor for a parabolic barrier. A prefactor is one saddle's rate divided by exp(−barrier/kT), so it includes the zero-point energy, which the barrier leaves out. Every method's rate has r²SCAN's prefactor, in which any other mode within 15 cm⁻¹ of zero counts as 15. The modes are the whole cell's, at the lower cutoff. Structures and charges are r²SCAN's. A way that was still unjoined after a few rounds of NEBs was dropped, unless those put it under every joined hop, in which case more were run. In, Ga and Zn count as bonded to O, F or N within 2.65, 2.35 and 2.5 Å, and to Cl within 0.35 more. Two anions are bonded within 2.1 Å, or 2.3 with Cl. A metal's count of O leaves out an added O₂. Its bond to O is broken or made if it passes that length by 0.15 Å on both sides.", "film's_making": "The film is modelled by 8 cubic, periodic and stoichiometric cells of 180 atoms, with no surface and no hydrogen of their own. A learned potential cooled each from a melt, at 10 K/ps from 1,900 to 700 K, at no pressure. r²SCAN relaxed the cells to zero pressure, though a cube keeps a shear stress of about 1 GPa, and aged them: it put a vacancy (neutral, and +2) or a proton at each O, or a hydride beside each metal atom, relaxed, undid that and relaxed again, and kept any form that was over 0.04 eV lower with no O–O or metal–metal bond. A wider search can still find lower ones. A sputtered or ALD film isn't made so, and its structure may differ.", "known_errors": "At 14 sites of seven such defects in two compositions, r²SCAN's search was repeated with about twice the starts and paths. Two, of F and Cl in an O's place, found lower starts and hadn't ended. Of the others' 14 lowest barriers, eight stayed within 0.05 eV, and six fell, by 3 to 23%, so a lower hop is often missed. Converged again in cells four times as large, in r²SCAN at the lower cutoff, 13 barriers moved by 0.06 eV (root mean square; 4% of their mean), and one of them by about 20%. Another, which moves 26 atoms, didn't converge there. At the same structures, 94 r²SCAN barriers, none of them O₂'s, differed in VASP by 0.05 eV (root mean square; 4% of their mean), and the oxide ion's by 9%. Against the RPA at the same structures, 131 barriers of F, Cl, N₂ and the oxide ion differed by 8% in r²SCAN, 4% in HSE06, 5% in DD-PBE0 and 14% in HISS (root mean squares, over their mean of 1.3 eV). These defects' prefactors weren't tested, and nor was the harmonic approximation.", "lab_check": "We know of no measured barrier or rate that is surely this defect's, so these values are unchecked.", "cell": {"atoms": "Ga72 O108", "side_Å": 12.91, "film's_density_g/cm³": 5.26}, "site": "cell 6, site 110, an O that was chosen beside its cell's widest void", "charges": [{"charge": "0", "start": {"it_is": "an N₂ molecule", "bonds": ["N–N at 1.093 Å"], "its_anions": [{"atom": "N", "its_metals_(and_how_many_O_each_has)": "none", "Bader_charge_e": -0.04}, {"atom": "N", "its_metals_(and_how_many_O_each_has)": "none", "Bader_charge_e": -0.01}]}, "search": "12 relaxations at neighbouring places, 8 NEBs and 8 saddles, some of which may be the same", "hops": [{"hop": "N₂ moves to another place", "its_move_Å": 5.02, "saddles_on_the_way": 4, "film's_change": {"furthest_move": "N by 5.14 Å", "move_over_0.5_Å": "2 N, 2 Ga and 7 O", "bonds_broken": "5 Ga–O", "bonds_made": "5 Ga–O"}, "saddle": {"its_unstable_mode_moves_most": "N", "bonds": ["N–N at 1.095 Å"], "its_anions": [{"atom": "N", "its_metals_(and_how_many_O_each_has)": "none", "Bader_charge_e": -0.03}, {"atom": "N", "its_metals_(and_how_many_O_each_has)": "none", "Bader_charge_e": -0.06}], "atoms_within_3.5_Å_of_the_moving_N_xyz": "N 0.00 0.00 0.00; N 0.20 -0.33 -1.02; O -2.28 -0.36 -0.87; O 1.96 0.83 1.54; O 2.09 -1.72 0.34; Ga -2.01 -1.65 0.84; O -0.59 -1.77 2.04; O -0.70 2.49 -1.01; Ga 2.78 -0.02 0.19; O 2.29 0.92 -1.45; Ga -2.13 1.36 -1.41; Ga 1.25 -1.70 1.99; Ga 1.22 2.46 -1.46; O -1.42 -2.73 -0.62; Ga -2.13 -1.83 -2.06", "imaginary_wavenumber_cm⁻¹": 109}, "end": {"it_is": "an N₂ molecule", "bonds": ["N–N at 1.097 Å"], "its_anions": [{"atom": "N", "its_metals_(and_how_many_O_each_has)": "none", "Bader_charge_e": -0.16}, {"atom": "N", "its_metals_(and_how_many_O_each_has)": "none", "Bader_charge_e": 0.05}]}, "end_over_the_start_eV": {"r²SCAN": 2.88, "HSE06": 2.84, "DD-PBE0": 2.78, "HISS": 2.72, "HSE06, relaxed": 2.85}, "barrier_eV": {"r²SCAN": 3.51, "HSE06": 3.49, "DD-PBE0": 3.45, "HISS": 3.45, "HSE06, relaxed": 3.5}, "barrier's_range_across_methods": {"eV": 0.07, "percent_of_their_mean": 2}, "zero-point_change_eV": 0.07, "rates": {"100 °C": {"prefactor_THz": 1.0, "log10_of_the_rate_per_second": {"r²SCAN": -35.4, "HSE06": -35.2, "DD-PBE0": -34.5, "HISS": -34.6, "HSE06, relaxed": -35.2}, "range_in_decades": 0.9}, "250 °C": {"prefactor_THz": 1.5, "log10_of_the_rate_per_second": {"r²SCAN": -21.7, "HSE06": -21.5, "DD-PBE0": -21.0, "HISS": -21.1, "HSE06, relaxed": -21.5}, "range_in_decades": 0.6}, "400 °C": {"prefactor_THz": 1.8, "log10_of_the_rate_per_second": {"r²SCAN": -14.1, "HSE06": -13.9, "DD-PBE0": -13.6, "HISS": -13.6, "HSE06, relaxed": -13.9}, "range_in_decades": 0.5}}}], "barriers_of_the_other_hops_that_were_found,_in_r²SCAN_at_the_lower_cutoff_eV": [3.55, 3.77]}], "note_on_the_runs": "A run of rough relaxations has up to four, with the time of all and the steps of the longest.", "run_times": ["rough r²SCAN relaxations of a search, in our DFT code, 3 runs (182 atoms): 498 to 1,770 s each on 4 vCPUs (AMD EPYC, Intel Xeon).", "rough r²SCAN bands, with their saddles and descents, in our DFT code, 8 runs (182 atoms): 680 to 5,255 s each on 4 vCPUs (AMD EPYC, Intel Xeon).", "r²SCAN saddle search and single point, in our DFT code (182 atoms): 639 s on 8 vCPUs (Intel Xeon).", "single points in HSE06, DD-PBE0, HISS, with the search for lower states, in our DFT code, 2 runs (182 atoms): 48 to 87 s each on one H100.", "HSE06 saddle search and single point, in our DFT code (182 atoms): 33 s on one H100.", "r²SCAN relaxation and single point, in our DFT code (182 atoms): 567 s on 8 vCPUs (Intel Xeon).", "HSE06 relaxation and single point, in our DFT code (182 atoms): 30 s on one H100.", "the whole cell's rough r²SCAN force constants, by finite differences, in our DFT code, 2 runs (182 atoms): 254 to 281 s each on one H100."]}